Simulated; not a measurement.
{"material": "P-3m1 AgScSe₂(10-10) on Pnma SrIn₂O₄(100)", "family": "junctions of semiconductors and insulators", "design": {"substrate": "SrIn2O4", "film": "AgScSe2", "fit": 1}, "method": "One abrupt interface between two stoichiometric slabs in vacuum, at 0 K, with the film strained to the substrate. Indices are on the axes of each space group's standard setting. Each crystal was relaxed beforehand in r²SCAN+rVV10 in VASP. The learned potential PET-MAD ranked its faces and endings, and with D3 chose the arrangement, and but for magnetic metals and some other magnets set the film's thinning and inner displacements and each slab's far face, which DFT holds as they are. r²SCAN+rVV10 in our DFT code (PAW, 480 eV, dipole correction) relaxed up to 6 Å on each side of the interface, and the same atoms of each slab alone, for up to three pairs of endings. The values are those of the pair with the highest work of separation less the cost of its two cuts, which is the potential's less what the bare slabs gain in DFT. Band edges are those of the unstrained bulk crystals in HSE06, plus any spin–orbit shift from r²SCAN in VASP, lined up by the atoms' potentials in each slab's middle, and followed to the interface along any field there.", "check_against_measurements": {"summary": "The valence offsets were compared with published measurements on 103 pairs, whatever face was measured, and the conduction offsets on 40, many of them derived from measured gaps. They were 0.91 and 0.93 eV off (root mean square). Half of the valence offsets were within 0.38 eV, but 19 missed by over 1 eV, and the worst by 3.9 eV. Sorted afterwards, those with a face that is said to be made neutral by a partly filled plane, or with a warning of a field, did no better than predicting no change, and those with a gap of over 6 eV were about 1.2 eV off. The work and the dipole are unchecked. About a fifth of the library was added after this comparison: most of its magnets, ordered alloys and semimetals, every crystal of over 24 atoms, and those with Pr, Nd or a noble gas.", "properties": {"valence offset": {"bar": "missed, with a mean error in a change of 0.92 eV, against a bar of 0.35 and 1.76 for predicting no change", "least_change_taken_as_resolved": "0.95 eV"}, "conduction offset": {"bar": "missed, with a mean error in a change of 0.70 eV, against a bar of 0.35 and 1.42 for predicting no change", "least_change_taken_as_resolved": "0.95 eV"}}}, "warnings": ["Only those faces of SrIn₂O₄ that have small cells were tried, so it may have one of lower energy.", "Nothing tests how far the two crystals would react in time, or whether this interface could be grown. Other faces, endings or oxygen contents can give very different values."], "caution": "Some of these results are doubtful; see the notes after them.", "substrate": {"formula": "SrIn2O4", "space_group": "Pnma", "lattice_lengths_A": [9.829, 3.275, 11.516], "face": "(100)", "cells_in_the_ending": 1, "outer_planes_before_relaxing": "O, Sr₂ at 0.4 Å, O at 0.8 Å, O at 1.7 Å", "on_the_relaxed_bare_face": "each element's outermost atom lies at a depth of 0.0 Å for O, 0.2 Å for Sr and 1.9 Å for In", "hse06_gap_eV": 3.49, "r2scan_rvv10_gap_without_spin_orbit_coupling_eV": 2.58, "spin_orbit_coupling_included": true, "bare_ionisation_energy_eV": 5.09, "bare_electron_affinity_eV": 1.6}, "film": {"formula": "AgScSe2", "space_group": "P-3m1", "lattice_lengths_A": [3.885, 3.885, 6.591], "face": "(10-10)", "cells_in_the_ending": 1, "outer_planes_before_relaxing": "Se, AgSc at 1.1 Å, Se at 2.2 Å", "on_the_relaxed_bare_face": "each element's outermost atom lies at a depth of 0.0 Å for Se, 1.2 Å for Ag and 1.2 Å for Sc", "note": "The lattice lengths are the unstrained crystal's, and the bare levels the strained film's.", "hse06_gap_eV": 1.35, "r2scan_rvv10_gap_without_spin_orbit_coupling_eV": 0.91, "spin_orbit_coupling_included": true, "bare_ionisation_energy_eV": 5.83, "bare_electron_affinity_eV": 4.47}, "fit": "3 cells of AgScSe₂(10-10) on 2 of SrIn₂O₄(100), with [0001] along [010], in 75.4 Å² and 196 atoms; the film is strained by −0.6% and −1.2% in the plane and +0.9% along its normal", "values": {"valence_offset_eV": 2.29, "conduction_offset_eV": 0.15, "work_of_separation_J_per_m2": 1.07, "shortest_distance_across_A": 1.85, "interface_dipole_eV": 3.02, "alignment": "staggered (type II), with the lower conduction edge in SrIn₂O₄ and the higher valence edge in AgScSe₂"}, "standard_errors": {"work_of_separation_J_per_m2": 0.01, "valence_offset_eV": 0.16, "conduction_offset_eV": 0.16, "interface_dipole_eV": 0.97, "shortest_distance_across_A": 0.05}, "definitions": {"valence_offset_eV": "The film's valence edge less the substrate's.", "conduction_offset_eV": "The film's conduction edge less the substrate's.", "work_of_separation_J_per_m2": "The energy to part the interface into two relaxed slabs, with the film still strained.", "shortest_distance_across_A": "The shortest distance between an atom of the substrate and one of the film.", "interface_dipole_eV": "How far joining raises the film's levels against the substrate's, from where a common vacuum level puts them.", "standard_errors": "Rough allowances for tied endings, a field in a slab, charge in r²SCAN's bands or a semimetal's gap on the k-mesh. They aren't statistical, and leave out the method's own error."}, "search": ["the learned potential PET-MAD, with D3's dispersion, relaxed 48 placings of 3 pairs of endings, and has a work of separation of 1.10 J/m² for this one", "SrIn₂O₄ ends, before relaxing and in one cell of its face, in O, Sr₂ at 0.4 Å, O at 0.8 Å, O at 1.7 Å", "AgScSe₂ ends, before relaxing and in one cell of its face, in Se, AgSc at 1.1 Å, Se at 2.2 Å"], "other_endings": ["in the same DFT with SrIn₂O₄ ending in O, In₂O at 0.4 Å, O at 1.0 Å, O at 1.4 Å, which ranks 0.02 J/m² behind: valence offset +2.60 eV, conduction offset +0.46 eV, dipole +1.08 eV and work of separation 1.05 J/m², with a bare ionisation energy of 7.34 eV for SrIn₂O₄ and Sc–O nearest across (its joined cell's furthest atom, of Sc, moved 1.11 Å)", "in the same DFT with SrIn₂O₄ ending in Sr, O at 0.4 Å, O at 1.2 Å, In₂O at 1.6 Å (the cut goes through a plane of Sr₂, and leaves it partly filled, with Sr), which ranks 0.25 J/m² behind: valence offset +1.80 eV, conduction offset −0.34 eV, dipole +2.16 eV and work of separation 0.68 J/m², with a bare ionisation energy of 5.46 eV for SrIn₂O₄ and Sc–O nearest across (its joined cell's furthest atom, of Ag, moved 1.23 Å; less sure, for a rearranged joined cell and the start of a reaction or of mixing)", "another pair of endings ties with the first, in this ranking or in the potential's alone, so its values could have come first"], "bonding": "shortest distance across 1.85 Å (Sc–O, the film's atom first); contacts within 1.17 times their covalent radii and 0.7 Å of both atoms' shortest: Sc–O 1.3 per nm² at 1.85 Å, Ag–O 1.3 per nm² at 2.19 Å, Se–Sr 6.6 per nm² at 3.04–3.31 Å", "structure": {"cell_A": [[6.55, 0.0, 0.0], [0.0, 11.516, 0.0], [0.0, 0.0, 57.6]], "symbols": "O In O In O O In O In O O Sr Sr O O In O In O O In O In O O Sr Sr O O In O In O O In O In O O Sr Sr O O In O In O O In O In O O Sr Sr O O In O In O O In O In O O Sr Sr O O In O In O O In O In O O Sr Sr O O In O In O O In O In O O Sr Sr O O In O In O O In O In O O Sr Sr O Se Ag Sc Se Se Ag Sc Se Se Ag Sc Se Se Ag Sc Se Se Ag Sc Se Se Ag Sc Se Se Ag Sc Se Se Ag Sc Se Se Ag Sc Se Se Ag Sc Se Se Ag Sc Se Se Ag Sc Se Se Ag Sc Se Se Ag Sc Se Se Ag Sc Se Se Ag Sc Se Se Ag Sc Se Se Ag Sc Se Se Ag Sc Se Se Ag Sc Se Se Ag Sc Se", "substrate_atoms": 112, "positions_from_the_learned_potential_A": [[0.82, 0.14, 7.11], [2.46, 10.4, 7.56], [2.46, 6.46, 7.45], [2.46, 4.5, 7.87], [0.82, 9.11, 8.13], [2.46, 2.59, 8.5], [0.82, 7.12, 8.77], [0.82, 4.9, 9.18], [0.82, 1.24, 8.99], [2.46, 11.38, 9.53], [2.46, 7.65, 10.25], [0.82, 9.75, 10.67], [2.46, 3.98, 10.91], [0.82, 1.95, 11.14], [0.82, 5.51, 12.02], [2.46, 6.98, 12.37], [2.46, 10.66, 12.37], [2.46, 1.28, 12.48], [0.82, 8.26, 12.95], [2.46, 3.25, 13.39], [0.82, 10.24, 13.85], [0.82, 0.86, 13.96], [0.82, 4.53, 13.97], [2.46, 6.0, 14.36], [2.46, 9.59, 15.2], [0.82, 7.52, 15.57], [2.46, 1.76, 15.68], [0.82, 3.83, 16.05], [0.82, 0.24, 16.89], [2.46, 10.29, 17.28], [2.46, 6.62, 17.29], [2.46, 4.48, 17.39], [0.82, 9.01, 17.86], [2.46, 2.5, 18.3], [0.82, 7.04, 18.77], [0.82, 4.9, 18.88], [0.82, 1.22, 18.88], [2.46, 11.28, 19.28], [2.46, 7.68, 20.11], [0.8, 9.77, 20.46], [2.47, 3.98, 20.58], [0.82, 1.89, 20.99], [0.84, 5.56, 21.74], [2.48, 6.99, 22.18], [2.41, 10.67, 22.16], [2.43, 1.27, 22.33], [0.79, 8.21, 22.75], [2.41, 3.29, 23.25], [0.8, 10.21, 23.65], [0.75, 0.84, 23.93], [0.83, 4.64, 23.65], [2.45, 6.0, 24.26], [2.44, 9.41, 24.81], [0.86, 7.66, 25.34], [2.31, 2.1, 25.47], [0.46, 2.19, 27.08], [4.09, 0.14, 7.11], [5.73, 10.4, 7.56], [5.73, 6.46, 7.45], [5.73, 4.5, 7.87], [4.09, 9.11, 8.13], [5.73, 2.59, 8.5], [4.1, 7.12, 8.77], [4.09, 4.9, 9.18], [4.09, 1.24, 8.99], [5.73, 11.38, 9.53], [5.73, 7.65, 10.25], [4.09, 9.75, 10.67], [5.73, 3.98, 10.91], [4.09, 1.95, 11.14], [4.09, 5.51, 12.02], [5.73, 6.98, 12.37], [5.73, 10.66, 12.37], [5.73, 1.28, 12.48], [4.09, 8.26, 12.95], [5.73, 3.25, 13.39], [4.09, 10.24, 13.85], [4.09, 0.86, 13.96], [4.09, 4.53, 13.97], [5.73, 6.0, 14.36], [5.73, 9.59, 15.2], [4.09, 7.52, 15.57], [5.73, 1.76, 15.68], [4.09, 3.83, 16.05], [4.09, 0.24, 16.89], [5.73, 10.29, 17.28], [5.73, 6.62, 17.29], [5.73, 4.48, 17.39], [4.09, 9.01, 17.86], [5.73, 2.5, 18.3], [4.09, 7.04, 18.77], [4.09, 4.9, 18.88], [4.09, 1.22, 18.88], [5.73, 11.28, 19.28], [5.73, 7.68, 20.11], [4.09, 9.78, 20.45], [5.73, 3.97, 20.56], [4.08, 1.91, 21.01], [4.1, 5.49, 21.9], [5.72, 6.96, 22.16], [5.71, 10.69, 22.2], [5.72, 1.31, 22.42], [4.12, 8.23, 22.74], [5.83, 3.37, 23.0], [4.05, 10.21, 23.63], [4.01, 0.82, 23.85], [4.18, 4.42, 23.9], [5.79, 6.0, 24.33], [5.71, 9.6, 25.0], [4.09, 7.63, 25.3], [5.49, 0.91, 25.85], [4.46, 3.21, 25.59], [5.96, 4.37, 50.49], [4.3, 2.46, 49.25], [0.74, 2.46, 49.28], [2.48, 4.37, 48.34], [6.04, 2.45, 46.98], [4.26, 4.38, 45.99], [1.08, 4.38, 45.95], [2.61, 2.46, 44.82], [6.11, 4.35, 43.71], [4.36, 2.45, 42.57], [1.08, 2.44, 42.57], [2.61, 4.38, 41.43], [6.11, 2.43, 40.31], [4.36, 4.36, 39.17], [1.08, 4.36, 39.17], [2.61, 6.3, 38.03], [6.11, 4.35, 36.91], [4.36, 2.45, 35.77], [1.08, 2.44, 35.77], [2.61, 4.38, 34.63], [6.11, 2.43, 33.52], [4.41, 4.26, 32.31], [1.11, 4.29, 32.38], [2.64, 6.27, 31.37], [6.08, 4.33, 30.0], [5.15, 3.98, 27.52], [1.21, 2.46, 28.74], [2.35, 4.68, 27.57], [5.96, 8.21, 50.49], [4.3, 6.29, 49.25], [0.74, 6.29, 49.28], [2.48, 8.21, 48.34], [6.04, 6.29, 46.98], [4.26, 8.22, 45.99], [1.08, 8.21, 45.95], [2.61, 6.3, 44.82], [6.11, 8.18, 43.71], [4.36, 6.28, 42.57], [1.08, 6.28, 42.57], [2.61, 8.22, 41.43], [6.11, 6.27, 40.31], [4.36, 8.2, 39.17], [1.08, 8.2, 39.17], [2.61, 10.13, 38.03], [6.11, 8.18, 36.91], [4.36, 6.28, 35.77], [1.08, 6.28, 35.77], [2.61, 8.22, 34.63], [6.11, 6.27, 33.52], [4.46, 8.15, 32.4], [1.06, 8.21, 32.43], [2.73, 10.09, 31.42], [6.13, 8.25, 29.99], [4.28, 6.18, 29.1], [1.22, 6.28, 29.22], [2.61, 8.16, 27.95], [5.96, 0.53, 50.49], [4.3, 10.13, 49.25], [0.74, 10.13, 49.28], [2.48, 0.53, 48.34], [6.04, 10.13, 46.98], [4.26, 0.54, 45.99], [1.08, 0.54, 45.95], [2.61, 10.13, 44.82], [6.11, 0.51, 43.71], [4.36, 10.12, 42.57], [1.08, 10.12, 42.57], [2.61, 0.54, 41.43], [6.11, 10.1, 40.31], [4.36, 0.53, 39.17], [1.08, 0.53, 39.17], [2.61, 2.46, 38.03], [6.11, 0.51, 36.91], [4.36, 10.12, 35.77], [1.08, 10.12, 35.77], [2.61, 0.54, 34.63], [6.11, 10.1, 33.52], [4.46, 0.65, 32.17], [1.14, 0.57, 32.36], [2.64, 2.47, 31.22], [6.32, 0.54, 30.05], [4.52, 10.25, 29.2], [1.44, 10.17, 29.19], [2.93, 0.34, 27.87]], "relaxed_positions_A": [[0.82, 0.14, 7.11], [2.46, 10.4, 7.56], [2.46, 6.46, 7.45], [2.46, 4.5, 7.87], [0.82, 9.11, 8.13], [2.46, 2.59, 8.5], [0.82, 7.12, 8.77], [0.82, 4.9, 9.18], [0.82, 1.24, 8.99], [2.46, 11.38, 9.53], [2.46, 7.65, 10.25], [0.82, 9.75, 10.67], [2.46, 3.98, 10.91], [0.82, 1.95, 11.14], [0.82, 5.51, 12.02], [2.46, 6.98, 12.37], [2.46, 10.66, 12.37], [2.46, 1.28, 12.48], [0.82, 8.26, 12.95], [2.46, 3.25, 13.39], [0.82, 10.24, 13.85], [0.82, 0.86, 13.96], [0.82, 4.53, 13.97], [2.46, 6.0, 14.36], [2.46, 9.59, 15.2], [0.82, 7.52, 15.57], [2.46, 1.76, 15.68], [0.82, 3.83, 16.05], [0.82, 0.24, 16.89], [2.46, 10.29, 17.28], [2.46, 6.62, 17.29], [2.46, 4.48, 17.39], [0.82, 9.01, 17.86], [2.46, 2.5, 18.3], [0.82, 7.04, 18.77], [0.82, 4.9, 18.88], [0.82, 1.22, 18.88], [2.46, 11.28, 19.28], [2.46, 7.68, 20.11], [0.8, 9.77, 20.47], [2.47, 3.98, 20.6], [0.82, 1.89, 20.98], [0.84, 5.56, 21.74], [2.47, 6.99, 22.19], [2.41, 10.67, 22.16], [2.42, 1.27, 22.34], [0.79, 8.22, 22.73], [2.4, 3.29, 23.24], [0.8, 10.21, 23.66], [0.75, 0.83, 23.93], [0.82, 4.64, 23.65], [2.44, 6.0, 24.25], [2.44, 9.39, 24.8], [0.85, 7.65, 25.35], [2.3, 2.12, 25.49], [0.44, 2.2, 27.09], [4.09, 0.14, 7.11], [5.73, 10.4, 7.56], [5.73, 6.46, 7.45], [5.73, 4.5, 7.87], [4.09, 9.11, 8.13], [5.73, 2.59, 8.5], [4.1, 7.12, 8.77], [4.09, 4.9, 9.18], [4.09, 1.24, 8.99], [5.73, 11.38, 9.53], [5.73, 7.65, 10.25], [4.09, 9.75, 10.67], [5.73, 3.98, 10.91], [4.09, 1.95, 11.14], [4.09, 5.51, 12.02], [5.73, 6.98, 12.37], [5.73, 10.66, 12.37], [5.73, 1.28, 12.48], [4.09, 8.26, 12.95], [5.73, 3.25, 13.39], [4.09, 10.24, 13.85], [4.09, 0.86, 13.96], [4.09, 4.53, 13.97], [5.73, 6.0, 14.36], [5.73, 9.59, 15.2], [4.09, 7.52, 15.57], [5.73, 1.76, 15.68], [4.09, 3.83, 16.05], [4.09, 0.24, 16.89], [5.73, 10.29, 17.28], [5.73, 6.62, 17.29], [5.73, 4.48, 17.39], [4.09, 9.01, 17.86], [5.73, 2.5, 18.3], [4.09, 7.04, 18.77], [4.09, 4.9, 18.88], [4.09, 1.22, 18.88], [5.73, 11.28, 19.28], [5.73, 7.68, 20.11], [4.09, 9.78, 20.46], [5.73, 3.96, 20.57], [4.08, 1.91, 21.0], [4.1, 5.49, 21.89], [5.72, 6.96, 22.16], [5.71, 10.69, 22.2], [5.71, 1.32, 22.43], [4.12, 8.23, 22.72], [5.82, 3.37, 23.0], [4.04, 10.2, 23.63], [4.01, 0.82, 23.85], [4.18, 4.43, 23.9], [5.79, 6.0, 24.31], [5.7, 9.6, 24.99], [4.09, 7.62, 25.31], [5.48, 0.91, 25.86], [4.45, 3.21, 25.58], [5.98, 4.37, 50.49], [4.31, 2.46, 49.25], [0.75, 2.46, 49.28], [2.49, 4.37, 48.34], [6.05, 2.45, 46.98], [4.27, 4.38, 45.99], [1.09, 4.38, 45.96], [2.62, 2.46, 44.83], [6.12, 4.35, 43.71], [4.37, 2.45, 42.57], [1.09, 2.44, 42.57], [2.62, 4.38, 41.43], [6.12, 2.43, 40.31], [4.37, 4.36, 39.17], [1.09, 4.36, 39.17], [2.62, 6.3, 38.03], [6.12, 4.35, 36.92], [4.37, 2.45, 35.78], [1.09, 2.44, 35.78], [2.62, 4.38, 34.64], [6.12, 2.43, 33.52], [4.44, 4.23, 32.27], [1.14, 4.3, 32.41], [2.68, 6.27, 31.37], [6.11, 4.34, 30.0], [5.2, 3.97, 27.5], [1.21, 2.46, 28.75], [2.36, 4.68, 27.57], [5.98, 8.21, 50.49], [4.31, 6.29, 49.25], [0.75, 6.29, 49.28], [2.49, 8.21, 48.34], [6.05, 6.29, 46.98], [4.27, 8.22, 45.99], [1.09, 8.21, 45.96], [2.62, 6.3, 44.83], [6.12, 8.18, 43.71], [4.37, 6.28, 42.57], [1.09, 6.28, 42.57], [2.62, 8.22, 41.43], [6.12, 6.27, 40.31], [4.37, 8.2, 39.17], [1.09, 8.2, 39.17], [2.62, 10.13, 38.03], [6.12, 8.18, 36.92], [4.37, 6.28, 35.78], [1.09, 6.28, 35.78], [2.62, 8.22, 34.64], [6.12, 6.27, 33.52], [4.47, 8.16, 32.4], [1.08, 8.2, 32.46], [2.74, 10.09, 31.42], [6.12, 8.24, 30.01], [4.3, 6.16, 29.03], [1.23, 6.28, 29.24], [2.59, 8.17, 27.95], [5.98, 0.53, 50.49], [4.31, 10.13, 49.25], [0.75, 10.13, 49.28], [2.49, 0.53, 48.34], [6.05, 10.13, 46.98], [4.27, 0.54, 45.99], [1.09, 0.54, 45.96], [2.62, 10.13, 44.83], [6.12, 0.51, 43.71], [4.37, 10.12, 42.57], [1.09, 10.12, 42.57], [2.62, 0.54, 41.43], [6.12, 10.1, 40.31], [4.37, 0.53, 39.17], [1.09, 0.53, 39.17], [2.62, 2.46, 38.03], [6.12, 0.51, 36.92], [4.37, 10.12, 35.78], [1.09, 10.12, 35.78], [2.62, 0.54, 34.64], [6.12, 10.1, 33.52], [4.47, 0.65, 32.12], [1.16, 0.57, 32.39], [2.64, 2.47, 31.23], [6.33, 0.54, 30.06], [4.53, 10.28, 29.19], [1.42, 10.16, 29.21], [2.91, 0.35, 27.88]], "largest_force_eV_per_A": 0.049}, "notes_on_the_results": {"warnings": ["Alone, the slab of SrIn₂O₄ has states deep in its gap, as a face that isn't fully reconstructed does. Its bare levels, the dipole and the work may therefore be far from a real surface's, and so may the line-up where the crystals hardly bond.", "The joined cell has rearranged, moving an atom of O in SrIn₂O₄ by 2.1 Å and an atom of Ag in AgScSe₂ by 2.3 Å, and another search could end elsewhere.", "The crystals have begun to react or mix, and the values include that. These atoms have lost at least half of their shortest bonds to their own crystal, and are bonded to the other: 1 O of SrIn₂O₄ (from In to Sc) and 1 Ag of AgScSe₂ (from Se to O)."]}, "run_times": ["structure search with the learned potential PET-MAD and D3 (196 atoms): 555 s on 16 vCPUs (AMD EPYC).", "r²SCAN+rVV10 potentials and edges of a bulk crystal in our DFT code, 2 runs (4 to 28 atoms): 3 to 10 s each on 16 vCPUs (AMD EPYC).", "HSE06 band edges of a bulk crystal in our DFT code (28 atoms): 8 s on 60 vCPUs (AMD EPYC).", "HSE06 band edges of a bulk crystal in our DFT code (4 atoms): 14 s on 16 vCPUs (AMD EPYC).", "r²SCAN+rVV10 relaxation of a slab in our DFT code, 7 runs (84 to 196 atoms): 121 to 3,645 s each on 16 vCPUs (AMD EPYC, Intel Xeon).", "r²SCAN+rVV10 single point of a slab in our DFT code, 7 runs (84 to 196 atoms): 48 to 879 s each on 16 vCPUs (AMD EPYC, Intel Xeon)."]}